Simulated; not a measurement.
{"material": "Fm-3m Cs₂TeBr₆(100) on I4mm BaSrTi₂O₆(110) [perovskite (100)]", "family": "junctions of semiconductors and insulators", "design": {"substrate": "BaSrTi2O6", "film": "Cs2TeBr6", "fit": 1}, "method": "One abrupt interface between two stoichiometric slabs in vacuum, at 0 K, with the film strained to the substrate. Indices are on the axes of each space group's standard setting. Each crystal was relaxed beforehand in r²SCAN+rVV10 in VASP. The learned potential PET-MAD ranked its faces and endings, and with D3 chose the arrangement, and but for magnetic metals and some other magnets set the film's thinning and inner displacements and each slab's far face, which DFT holds as they are. r²SCAN+rVV10 in our DFT code (PAW, 480 eV, dipole correction) relaxed up to 6 Å on each side of the interface, and the same atoms of each slab alone, for up to three pairs of endings. The values are those of the pair with the highest work of separation less the cost of its two cuts, which is the potential's less what the bare slabs gain in DFT. Band edges are those of the unstrained bulk crystals in HSE06, plus any spin–orbit shift from r²SCAN in VASP, lined up by the atoms' potentials in each slab's middle, and followed to the interface along any field there.", "check_against_measurements": {"summary": "The valence offsets were compared with published measurements on 103 pairs, whatever face was measured, and the conduction offsets on 40, many of them derived from measured gaps. They were 0.91 and 0.93 eV off (root mean square). Half of the valence offsets were within 0.38 eV, but 19 missed by over 1 eV, and the worst by 3.9 eV. Sorted afterwards, those with a face that is said to be made neutral by a partly filled plane, or with a warning of a field, did no better than predicting no change, and those with a gap of over 6 eV were about 1.2 eV off. The work and the dipole are unchecked. About a fifth of the library was added after this comparison: most of its magnets, ordered alloys and semimetals, every crystal of over 24 atoms, and those with Pr, Nd or a noble gas.", "properties": {"valence offset": {"bar": "missed, with a mean error in a change of 0.92 eV, against a bar of 0.35 and 1.76 for predicting no change", "least_change_taken_as_resolved": "0.95 eV"}, "conduction offset": {"bar": "missed, with a mean error in a change of 0.70 eV, against a bar of 0.35 and 1.42 for predicting no change", "least_change_taken_as_resolved": "0.95 eV"}}}, "known_limit": "Our DFT code often warns that a k-mesh, which is shifted off Γ, lacks the crystal's symmetry. For 107 bulk crystals with that warning, the HSE06 gaps were within 0.1 eV of VASP's. Its effect on the slabs is untested.", "warnings": ["BaSrTi₂O₆ is a small ordered cell, which stands for a crystal whose mixed atoms are usually disordered. Its gap and band edges may differ from a random one's by a few tenths of an eV.", "Nothing tests how far the two crystals would react in time, or whether this interface could be grown. Other faces, endings or oxygen contents can give very different values."], "caution": "Some of these results are doubtful; see the notes after them.", "substrate": {"formula": "BaSrTi2O6", "space_group": "I4mm", "lattice_lengths_A": [5.577, 5.577, 7.928], "face": "(110)", "cells_in_the_ending": 1, "outer_planes_before_relaxing": "Ti₂O₄, BaSrO₂ at 2.0 Å", "on_the_relaxed_bare_face": "each element's outermost atom lies at a depth of 0.0 Å for O, 0.1 Å for Ti, 1.8 Å for Sr and 1.9 Å for Ba", "hse06_gap_eV": 3.31, "r2scan_rvv10_gap_without_spin_orbit_coupling_eV": 2.23, "spin_orbit_coupling_included": true, "bare_ionisation_energy_eV": 7.29, "bare_electron_affinity_eV": 3.99}, "film": {"formula": "Cs2TeBr6", "space_group": "Fm-3m", "lattice_lengths_A": [10.878, 10.878, 10.878], "face": "(100)", "cells_in_the_ending": 1, "outer_planes_before_relaxing": "CsBr, TeBr₄ at 2.7 Å (the cut goes through a plane of Cs₂Br₂, and leaves it partly filled, with CsBr)", "on_the_relaxed_bare_face": "each element's outermost atom lies at a depth of 0.0 Å for Br, 0.5 Å for Cs and 2.7 Å for Te", "note": "The lattice lengths are the unstrained crystal's, and the bare levels the strained film's.", "hse06_gap_eV": 2.44, "r2scan_rvv10_gap_without_spin_orbit_coupling_eV": 2.11, "spin_orbit_coupling_included": true, "bare_ionisation_energy_eV": 5.54, "bare_electron_affinity_eV": 3.1}, "fit": "1 cell of Cs₂TeBr₆(100) on 2 of BaSrTi₂O₆(110), with [01-1] along [1-10], in 62.5 Å² and 136 atoms; the film is strained by +3.1% and +2.5% in the plane and −2.8% along its normal", "values": {"valence_offset_eV": 2.24, "conduction_offset_eV": 1.37, "work_of_separation_J_per_m2": 0.21, "shortest_distance_across_A": 3.23, "interface_dipole_eV": 0.48, "alignment": "staggered (type II), with the lower conduction edge in BaSrTi₂O₆ and the higher valence edge in Cs₂TeBr₆"}, "standard_errors": {"valence_offset_eV": 1.5, "conduction_offset_eV": 1.5, "interface_dipole_eV": 0.05, "shortest_distance_across_A": 0.16}, "definitions": {"valence_offset_eV": "The film's valence edge less the substrate's.", "conduction_offset_eV": "The film's conduction edge less the substrate's.", "work_of_separation_J_per_m2": "The energy to part the interface into two relaxed slabs, with the film still strained.", "shortest_distance_across_A": "The shortest distance between an atom of the substrate and one of the film.", "interface_dipole_eV": "How far joining raises the film's levels against the substrate's, from where a common vacuum level puts them.", "standard_errors": "Rough allowances for tied endings, a field in a slab, charge in r²SCAN's bands or a semimetal's gap on the k-mesh. They aren't statistical, and leave out the method's own error."}, "search": ["the learned potential PET-MAD, with D3's dispersion, relaxed 32 placings of 2 pairs of endings, and has a work of separation of 0.23 J/m² for this one", "BaSrTi₂O₆ ends, before relaxing and in one cell of its face, in Ti₂O₄, BaSrO₂ at 2.0 Å", "Cs₂TeBr₆ ends, before relaxing and in one cell of its face, in CsBr, TeBr₄ at 2.7 Å (the cut goes through a plane of Cs₂Br₂, and leaves it partly filled, with CsBr)", "BaSrTi₂O₆'s indices are on its ordered cell's axes, and its (110) is the (100) face of its parent perovskite"], "other_endings": ["in the same DFT with BaSrTi₂O₆ ending in BaSrO₂, Ti₂O₄ at 2.0 Å, which ranks 0.01 J/m² behind: valence offset −0.77 eV, conduction offset −1.64 eV, dipole +0.59 eV and work of separation 0.21 J/m², with a bare ionisation energy of 4.18 eV for BaSrTi₂O₆ and Br–O nearest across (its joined cell's furthest atom, of Cs, moved 0.39 Å)", "another pair of endings ties with the first, in this ranking or in the potential's alone, so its values could have come first"], "bonding": "shortest distance across 3.23 Å (Br–O, the film's atom first); contacts within 1.17 times their covalent radii and 0.7 Å of both atoms' shortest: Cs–O 6.4 per nm² at 3.38–3.50 Å, Cs–Ti 3.2 per nm² at 4.01–4.07 Å", "structure": {"cell_A": [[5.563, 5.591, 0.0], [-5.62, 5.591, 0.0], [0.0, 0.0, 56.0]], "symbols": "Ba Sr O O O Ti Ti O O O Ba Sr O O O Ti Ti O O O Ba Sr O O O Ti Ti O O O Ba Sr O O O Ti Ti O O O Ba Sr O O O Ti Ti O O O Ba Sr O O O Ti Ti O O O Ba Sr O O O Ti Ti O O O Ba Sr O O O Ti Ti O O O Ba Sr O O O Ti Ti O O O Ba Sr O O O Ti Ti O O O Cs Br Te Br Br Br Br Br Cs Cs Br Te Br Br Br Br Br Cs Cs Br Te Br Br Br Br Br Cs Cs Br Te Br Br Br Br Br Cs", "substrate_atoms": 100, "positions_from_the_learned_potential_A": [[2.77, 2.82, 7.21], [-0.03, 5.6, 7.5], [-2.9, 5.63, 7.22], [-0.08, 8.46, 7.22], [1.34, 4.23, 9.17], [2.76, 5.6, 9.12], [-0.01, 2.8, 9.12], [4.12, 4.24, 9.15], [1.35, 1.45, 9.15], [-1.47, 7.03, 9.13], [-0.05, 5.61, 11.18], [2.78, 2.81, 11.17], [-0.11, 8.43, 11.15], [-2.87, 5.65, 11.15], [-1.49, 7.04, 13.1], [-0.01, 2.79, 13.11], [2.77, 5.59, 13.11], [1.33, 1.46, 13.11], [4.11, 4.25, 13.11], [1.32, 4.25, 13.11], [2.76, 2.82, 15.08], [-0.04, 5.6, 15.08], [-2.88, 5.64, 15.08], [-0.09, 8.44, 15.08], [1.32, 4.25, 17.05], [2.77, 5.59, 17.05], [-0.01, 2.79, 17.05], [4.11, 4.25, 17.05], [1.33, 1.46, 17.05], [-1.49, 7.04, 17.06], [-0.05, 5.62, 19.02], [2.77, 2.8, 19.02], [-0.1, 8.44, 19.02], [-2.87, 5.65, 19.02], [-1.52, 7.03, 21.0], [-0.01, 2.77, 20.96], [2.77, 5.57, 20.96], [1.31, 1.47, 20.98], [4.08, 4.25, 20.98], [1.31, 4.26, 21.01], [2.76, 2.83, 23.01], [-0.01, 5.61, 23.06], [-2.94, 5.62, 22.97], [-0.09, 8.47, 22.96], [1.24, 4.24, 24.87], [2.82, 5.63, 24.82], [0.04, 2.85, 24.82], [4.07, 4.29, 24.92], [1.23, 1.44, 24.93], [-1.53, 7.0, 24.86], [-2.82, 2.82, 7.21], [0.0, 0.01, 7.5], [2.69, 5.63, 7.22], [-0.05, 2.87, 7.22], [1.31, 9.82, 9.17], [-2.83, 5.6, 9.12], [-0.04, 8.4, 9.12], [-1.47, 4.24, 9.15], [1.32, 7.04, 9.15], [4.12, 7.03, 9.13], [-0.02, 0.02, 11.18], [-2.81, 2.81, 11.17], [-0.08, 2.84, 11.15], [2.72, 5.65, 11.15], [-1.46, 1.45, 13.1], [-0.04, 8.39, 13.11], [-2.82, 5.59, 13.11], [1.3, 7.05, 13.11], [-1.48, 4.25, 13.11], [1.29, 9.84, 13.11], [-2.83, 2.82, 15.08], [5.56, 5.6, 15.08], [2.71, 5.64, 15.08], [-0.06, 2.85, 15.08], [1.29, 9.84, 17.05], [-2.82, 5.59, 17.05], [-0.04, 8.39, 17.05], [-1.48, 4.25, 17.05], [1.3, 7.05, 17.05], [-1.46, 1.45, 17.06], [5.54, 5.62, 19.02], [2.75, 8.39, 19.02], [-0.07, 2.84, 19.02], [2.72, 5.65, 19.02], [-1.47, 1.47, 20.96], [0.01, 8.41, 20.96], [-2.78, 5.61, 20.96], [1.28, 7.06, 20.99], [-1.5, 4.26, 20.99], [1.28, 9.82, 20.98], [-2.82, 2.83, 23.01], [0.01, 0.02, 23.11], [2.73, 5.66, 22.96], [-0.09, 2.82, 22.97], [1.21, 9.82, 25.01], [-2.75, 5.62, 24.81], [0.01, 8.39, 24.81], [-1.52, 4.28, 24.92], [1.22, 7.03, 24.9], [4.03, 7.01, 25.02], [-0.19, 5.76, 48.3], [2.59, 8.55, 48.79], [-2.97, 2.96, 46.04], [-2.97, 5.68, 45.99], [2.58, 5.83, 45.99], [-0.13, 8.53, 45.98], [-0.25, 2.98, 45.99], [-2.97, 2.96, 43.34], [-0.16, 0.17, 43.38], [-0.19, 5.75, 43.29], [2.62, 2.96, 43.39], [2.62, 2.96, 40.68], [2.6, 5.69, 40.68], [-2.98, 5.82, 40.68], [-0.11, 2.94, 40.68], [-0.28, 8.57, 40.69], [2.62, 2.96, 37.98], [-0.19, 5.76, 38.04], [-0.16, 0.17, 38.04], [-2.97, 2.96, 38.1], [-2.97, 2.96, 35.4], [-2.99, 5.69, 35.4], [2.61, 5.82, 35.4], [-0.14, 8.53, 35.39], [-0.25, 2.98, 35.4], [-2.94, 2.93, 32.7], [-0.18, 0.2, 32.72], [-0.17, 5.73, 32.64], [2.53, 3.03, 32.82], [2.65, 2.94, 30.09], [2.65, 5.65, 29.94], [-2.99, 5.81, 30.2], [-0.07, 2.94, 29.89], [-0.26, 8.55, 30.23], [-2.78, 8.37, 27.45], [5.54, 5.62, 27.64]], "relaxed_positions_A": [[2.77, 2.82, 7.21], [-0.03, 5.6, 7.5], [-2.9, 5.63, 7.22], [-0.08, 8.46, 7.22], [1.34, 4.23, 9.17], [2.76, 5.6, 9.12], [-0.01, 2.8, 9.12], [4.12, 4.24, 9.15], [1.35, 1.45, 9.15], [-1.47, 7.03, 9.13], [-0.05, 5.61, 11.18], [2.78, 2.81, 11.17], [-0.11, 8.43, 11.15], [-2.87, 5.65, 11.15], [-1.49, 7.04, 13.1], [-0.01, 2.79, 13.11], [2.77, 5.59, 13.11], [1.33, 1.46, 13.11], [4.11, 4.25, 13.11], [1.32, 4.25, 13.11], [2.76, 2.82, 15.08], [-0.04, 5.6, 15.08], [-2.88, 5.64, 15.08], [-0.09, 8.44, 15.08], [1.32, 4.25, 17.05], [2.77, 5.59, 17.05], [-0.01, 2.79, 17.05], [4.11, 4.25, 17.05], [1.33, 1.46, 17.05], [-1.49, 7.04, 17.06], [-0.05, 5.62, 19.02], [2.77, 2.8, 19.02], [-0.1, 8.44, 19.02], [-2.87, 5.65, 19.02], [-1.51, 7.02, 21.0], [0.03, 2.81, 20.97], [2.82, 5.62, 20.97], [1.32, 1.46, 20.98], [4.09, 4.24, 20.97], [1.3, 4.23, 21.0], [2.77, 2.83, 23.01], [-0.02, 5.63, 23.07], [-2.95, 5.61, 22.97], [-0.09, 8.47, 22.96], [1.24, 4.24, 24.84], [2.82, 5.62, 24.82], [0.05, 2.84, 24.81], [4.07, 4.29, 24.89], [1.23, 1.44, 24.91], [-1.53, 7.0, 24.84], [-2.82, 2.82, 7.21], [0.0, 0.01, 7.5], [2.69, 5.63, 7.22], [-0.05, 2.87, 7.22], [1.31, 9.82, 9.17], [-2.83, 5.6, 9.12], [-0.04, 8.4, 9.12], [-1.47, 4.24, 9.15], [1.32, 7.04, 9.15], [4.12, 7.03, 9.13], [-0.02, 0.02, 11.18], [-2.81, 2.81, 11.17], [-0.08, 2.84, 11.15], [2.72, 5.65, 11.15], [-1.46, 1.45, 13.1], [-0.04, 8.39, 13.11], [-2.82, 5.59, 13.11], [1.3, 7.05, 13.11], [-1.48, 4.25, 13.11], [1.29, 9.84, 13.11], [-2.83, 2.82, 15.08], [5.56, 5.6, 15.08], [2.71, 5.64, 15.08], [-0.06, 2.85, 15.08], [1.29, 9.84, 17.05], [-2.82, 5.59, 17.05], [-0.04, 8.39, 17.05], [-1.48, 4.25, 17.05], [1.3, 7.05, 17.05], [-1.46, 1.45, 17.06], [5.54, 5.62, 19.02], [2.75, 8.39, 19.02], [-0.07, 2.84, 19.02], [2.72, 5.65, 19.02], [-1.49, 1.44, 20.96], [0.01, 8.41, 20.97], [-2.78, 5.61, 20.97], [1.28, 7.05, 20.99], [-1.5, 4.25, 20.99], [1.28, 9.82, 20.97], [-2.83, 2.83, 23.03], [0.01, 0.03, 23.11], [2.72, 5.66, 22.96], [-0.1, 2.8, 22.96], [1.2, 9.82, 25.0], [-2.74, 5.63, 24.82], [0.02, 8.4, 24.82], [-1.52, 4.28, 24.89], [1.22, 7.03, 24.88], [4.04, 7.0, 25.0], [-0.16, 5.74, 48.33], [2.61, 8.53, 48.81], [-2.94, 2.94, 46.07], [-2.94, 5.66, 46.01], [2.61, 5.81, 46.01], [-0.1, 8.51, 46.01], [-0.23, 2.96, 46.02], [-2.94, 2.94, 43.37], [-0.13, 0.15, 43.4], [-0.16, 5.74, 43.32], [2.64, 2.94, 43.42], [2.64, 2.94, 40.71], [2.62, 5.67, 40.71], [-2.95, 5.81, 40.71], [-0.08, 2.93, 40.71], [-0.25, 8.56, 40.71], [2.65, 2.94, 38.0], [-0.17, 5.74, 38.07], [-0.14, 0.15, 38.06], [-2.95, 2.94, 38.13], [-2.95, 2.94, 35.42], [-2.97, 5.67, 35.42], [2.64, 5.81, 35.42], [-0.11, 8.52, 35.42], [-0.22, 2.97, 35.42], [-2.93, 2.93, 32.71], [-0.15, 0.17, 32.81], [-0.14, 5.72, 32.74], [2.61, 2.98, 32.88], [2.67, 2.92, 30.18], [2.67, 5.65, 30.09], [-2.96, 5.78, 30.23], [-0.06, 2.91, 30.08], [-0.22, 8.54, 30.24], [-2.83, 8.42, 27.48], [5.53, 5.64, 27.78]], "largest_force_eV_per_A": 0.037}, "notes_on_the_results": {"warnings": ["Cs₂TeBr₆'s bare levels, and so the dipole, are those of its partly filled plane, and may be far from a real surface's. So may the line-up, where the crystals hardly bond."]}, "run_times": ["structure search with the learned potential PET-MAD and D3 (136 atoms): 366 s on 16 vCPUs (AMD EPYC).", "r²SCAN+rVV10 potentials and edges of a bulk crystal in our DFT code, 2 runs (9 to 10 atoms): 5 to 10 s each on 16 vCPUs (AMD EPYC).", "HSE06 band edges of a bulk crystal in our DFT code, 2 runs (9 to 10 atoms): 11 to 14 s each on 16 vCPUs (AMD EPYC).", "r²SCAN+rVV10 relaxation of a slab in our DFT code, 5 runs (36 to 136 atoms): 25 to 453 s each on 16 vCPUs (Intel Xeon).", "r²SCAN+rVV10 single point of a slab in our DFT code, 5 runs (36 to 136 atoms): 62 to 434 s each on 16 vCPUs (Intel Xeon)."]}